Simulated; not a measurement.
{"formula": "Ca7La4Ge6", "space_group": "C2/m", "property": "altermagnetism and spin splitting", "method": {"name": "r²SCAN", "program": "dft", "known_error": "Its classing of a given order agreed with a second analysis for all 137 antiferromagnets in our tests, so it is as sure as the calculated order and structure."}, "notes": ["The remaining notes are on the crystal's structure and ground state.", "r²SCAN can give a metal moments that are too large, or that the real one lacks, and can choose the wrong order."], "caution": "The crystal's structure or ground state is in some doubt; see the notes after the results.", "structure": {"cell": {"a": 18.167, "b": 4.721, "c": 13.525, "beta": 120.45}, "sites": [["Ca", "2a", 0, 0, 0], ["Ca", "4i", 0.1901, 0, 0.6573], ["Ca", "4i", 0.4364, 0, 0.0992], ["Ca", "4i", 0.4631, 0, 0.3588], ["La", "4i", 0.1458, 0, 0.3477], ["La", "4i", 0.2324, 0, 0.1044], ["Ge", "4i", 0.1163, 0, 0.8213], ["Ge", "4i", 0.3499, 0, 0.485], ["Ge", "4i", 0.3765, 0, 0.8425]], "relaxed_in": "r²SCAN", "starting_structure": "a guess, made by putting other elements into another crystal's structure, and relaxing or resizing it with learned potentials"}, "values": {"is_altermagnet": false, "largest_spin_moment_within_a_sphere_μB": 0.26}, "ground_state": {"method": "r²SCAN", "program": "dft", "energy_above_hull_meV_per_atom": 71, "magnetic_order": "antiferromagnetic", "kind_of_order_is_decided_in_this_method": false}, "notes_on_the_results": {"notes": ["In the calculated order, spins are parallel out to 9.44 Å, and opposed in all of the La2–La2 pairs at 10.18 Å and in all at 10.65 Å. An element's sites are numbered as they come in the structure. The real crystal's pattern can be another.", "It isn't an altermagnet, since a translation takes one spin's atoms to the other's, which makes the two spins' bands the same at every k-point. None of the orders that were searched is one.", "The remaining notes are on the crystal's structure and ground state.", "The magnetic order is undecided, since the lowest states are too close to rank with confidence."]}}